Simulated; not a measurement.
{"series": "Adsorption of water and the alcohols, ROH, on fluorinated bixbyite Y₂O₃(111), with 9.3 F per nm²", "what_changes": "the group R", "about": "These values are gathered from the members' own records, and the series may have further members that aren't given here. A pair of members is compared in the methods that have both. The methods disagree on it if two put it in opposite orders, each by more than any stated margin, and it's otherwise too close to tell if one is within that margin. Signs are counted likewise. A percentage is null where the mean size is within the margin. Agreement between methods doesn't show that they're right.", "quantities": [{"quantity": "adsorption energy, in eV", "methods_and_checks": ["Plane-wave PAW DFT, with one adsorbate in a periodic slab's cell. A learned potential proposed the poses, r²SCAN+rVV10 relaxed the best, and the other functionals took its lowest structure, which they relaxed again on metals and left as it was elsewhere, so another form may be lower in them. Each value is for the lowest structure found in which the adsorbate stays whole, counted from the clean slab and the free adsorbate, and is negative for binding. A member that reacted in every start, or in effect in its lowest structure, is missing. Reactions weren't searched for and no barrier was calculated, so a member with no remark on a lower product may be only metastable too. Members can also differ in their cell, as each one's coverage shows, and unlike surfaces in their slab's thickness and in how fully they're ended."], "members": [{"member": "H2O", "note": "0.5 per nm²; O bonded to the surface's Y at 2.46 Å, hydrogen-bonded; its class is unchecked against measurements", "r²SCAN+rVV10": -0.88, "rev-vdW-DF2": -0.77, "RPBE-D3": -0.72, "HSE06-D3": -0.82, "ωB97M-V": -0.87}, {"member": "MeOH", "note": "0.5 per nm²; O bonded to the surface's Y at 2.38 Å; its class is unchecked against measurements", "r²SCAN+rVV10": -0.96, "rev-vdW-DF2": -0.85, "RPBE-D3": -0.71, "HSE06-D3": -0.9, "ωB97M-V": -0.94}, {"member": "EtOH", "note": "0.5 per nm²; O bonded to the surface's Y at 2.39 Å; its class is unchecked against measurements", "r²SCAN+rVV10": -1.05, "rev-vdW-DF2": -0.92, "RPBE-D3": -0.81, "HSE06-D3": -1.03, "ωB97M-V": -1.04}], "agreement": {"margin": 0.05, "all methods": {"on_each_member's_sign": {"agree": 3, "disagree": 0}, "on_each_pair's_order": {"agree": 2, "disagree": 0, "too_close_to_tell": 1}}, "rev-vdW-DF2 against r²SCAN+rVV10": {"on_each_member's_sign": {"agree": 3, "disagree": 0}, "on_each_pair's_order": {"agree": 3, "disagree": 0}, "mean_difference": 0.117, "mean_absolute_difference_as_percent_of_the_mean_size": 12.1, "mean_absolute_difference_in_changes_between_members_as_percent_of_their_mean_size": 11.8}, "RPBE-D3 against r²SCAN+rVV10": {"on_each_member's_sign": {"agree": 3, "disagree": 0}, "on_each_pair's_order": {"agree": 2, "disagree": 0, "too_close_to_tell": 1}, "mean_difference": 0.217, "mean_absolute_difference_as_percent_of_the_mean_size": 22.5, "mean_absolute_difference_in_changes_between_members_as_percent_of_their_mean_size": 52.9}, "HSE06-D3 against r²SCAN+rVV10": {"on_each_member's_sign": {"agree": 3, "disagree": 0}, "on_each_pair's_order": {"agree": 3, "disagree": 0}, "mean_difference": 0.0467, "mean_absolute_difference_as_percent_of_the_mean_size": 4.8, "mean_absolute_difference_in_changes_between_members_as_percent_of_their_mean_size": 23.5}, "ωB97M-V against r²SCAN+rVV10": {"on_each_member's_sign": {"agree": 3, "disagree": 0}, "on_each_pair's_order": {"agree": 3, "disagree": 0}, "mean_difference": 0.0133, "mean_absolute_difference_as_percent_of_the_mean_size": 1.4, "mean_absolute_difference_in_changes_between_members_as_percent_of_their_mean_size": 5.9}}}]}